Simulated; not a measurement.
{"property": "nucleation of a metal on a surface: a small cluster", "metal": "Ir", "atoms": 3, "substrate": "Si(100)-(2×1), with one OH and one H on each dimer, and every OH on the same side of the row", "series": ["Ir clusters on Si(100)-(2×1), with one OH and one H on each dimer, and every OH on the same side of the row, by the number of atoms", "Clusters of 3 atoms on Si(100)-(2×1), with one OH and one H on each dimer, and every OH on the same side of the row, by the metal", "Clusters of 3 Ir atoms, by the substrate"], "slab": "The slab was cut from the bulk crystal, with 7 atomic layers and an H-capped back. The lowest 2 layers and their H are held. Its cell has 84 atoms.", "method": "Plane-wave PAW DFT, with a dipole correction, a 2×2 k-mesh shifted off Γ and 0.03 eV of Gaussian smearing, from which the energies are extrapolated to none. r²SCAN+rVV10 (cutoff 570 eV) chose the structures. PBEsol (510 eV) and rev-vdW-DF2 (510 eV) relaxed those again wherever they give a value, with no wider search. All are on r²SCAN+rVV10's lattice. In the DFT code each final energy had a search for lower electronic states with collinear spins, which doesn't try every magnetic order. There is no spin–orbit, zero-point or thermal term, and no vibrations were calculated. The free atom is in each method's lowest state, which needn't be the real atom's.", "search": "The learned potentials PET-MAD-S v1.6.0 and PET-OMat-S v1.0.0 (with D3) and a third one relaxed 530 random, grown and altered starts, and any that split or came within 4.3 Å of its periodic image was dropped. r²SCAN+rVV10 at 450 eV on a 1×1 k-mesh shifted off Γ began to relax 8 of their low structures, and went on with 1, of which 1 had the full settings. A potential also chose some of the relaxations' steps, but every structure here ends on DFT's own forces (at most 0.06 eV/Å, or 0.08 in the other relaxed methods).", "definitions": "On the learned potentials most of this metal's clusters break bonds of this surface, so flat and heaped ones aren't compared. The energies are of the lowest structure that was met by relaxing clusters onto the surface, and include any reaction, so the binding against free atoms is only a lower bound. A positive binding is a gain.", "known_errors": "This method missed our own marks against measurements. In r²SCAN+rVV10, dimers' binding on metals had a median error of 47% (0.09 eV; always guessing the measured median gives 34%), too strong in 6 of 14, with the right sign in 10 of 11 changes over 0.1 eV. Lone atoms' binding, nearly all on metals, had a median error of 26% (0.53 eV; always guessing the measured median gives 15%), too strong in 21 of 26, with the right sign in 48 of 62 changes over 0.1 eV. Whether the flat cluster of six is the lower gave the observed wetting in 50 of 59 pairs, and wrongly said 'wets' in 9 and 'does not wet' in 0, while guessing that metals alone are wetted gets 50. No nitride, silica or passivated face was among these. A search of twice the effort from another seed, on 5 random pairs of this sort, ended over 0.1 eV lower for 3 of 10 structures and as much higher for 1 (by at most 0.6 eV, or 4% of that one's binding against free atoms).", "doubts": ["Some of these results are doubtful; see the notes after them."], "energies_eV": {"binding per atom, against lone adatoms": {"r²SCAN+rVV10": 0.71, "PBEsol": 0.5, "rev-vdW-DF2": 0.83}, "energy per atom over the bulk metal": {"r²SCAN+rVV10": 0.7, "PBEsol": 0.6, "rev-vdW-DF2": 0.71}, "binding per atom, against free atoms": {"r²SCAN+rVV10": 6.88, "PBEsol": 7.77, "rev-vdW-DF2": 7.0}}, "agreement_on_the_sign": {"binding per atom, against lone adatoms": "all 3 methods agree"}, "structures_in_r²SCAN+rVV10": {"surface_cell_ang": [[10.87, 0.0], [0.0, 10.87]], "lowest": {"shape": "planar", "distances_between_neighbours_ang": [2.82, 2.86], "each_atom's_nearest_in_the_slab_ang": ["H 1.61, H 1.62, Si 2.32, Si 2.35, Si 2.42, Si 2.57", "Si 2.18, Si 2.30, Si 2.32, Si 2.32", "Si 2.29, Si 2.31, Si 2.36, Si 2.40"], "heights_over_the_clean_slab's_highest_atom_but_H_ang": [-0.33, -1.06, -1.27], "slab_bonds_parted": {"H–Si": 2, "Si–Si": 4}, "largest_move_of_a_slab_atom_but_H_ang": 2.7, "atoms'_Hirshfeld_moments_muB": [0.2, 0.0, 0.1], "moment_of_the_cell_muB": 1.0, "highest_filled_and_lowest_empty_level_on_the_mesh_from_the_vacuum_eV": [-4.75, -4.43], "binding_within_the_cluster_lifted_off_and_frozen_eV": 4.62, "binding_of_that_frozen_cluster_to_the_slab_eV": 16.0, "distance_to_its_periodic_image_ang": 7.5, "atoms_from_its_middle_ang": ["Ir 1.17 -1.55 0.56", "Ir -1.35 -0.41 -0.17", "Ir 0.19 1.95 -0.38"], "nearest_slab_atoms_ang": ["H 1.29 -1.91 2.12", "H 2.75 -1.85 0.70", "Si -3.51 -0.66 -0.25", "Si 1.74 0.32 -0.76", "Si -0.69 -2.57 -0.61", "Si -1.48 1.23 -1.82", "Si 0.16 0.36 1.42", "Si 0.94 3.65 -1.84", "Si 0.98 -1.64 -2.00", "Si -0.37 -0.22 -3.32"]}}, "lone_adatom": {"binding_against_the_free_atom_eV": {"r²SCAN+rVV10": 6.16, "PBEsol": 7.28, "rev-vdW-DF2": 6.17}, "in_r²SCAN+rVV10": {"each_atom's_nearest_in_the_slab_ang": ["Si 2.27, Si 2.29, Si 2.35, Si 2.39, Si 2.48, Si 2.57"], "heights_over_the_clean_slab's_highest_atom_but_H_ang": [-1.79], "slab_bonds_parted": {"Si–Si": 1}, "largest_move_of_a_slab_atom_but_H_ang": 0.63, "bader_charge_e": -2.14, "atoms'_Hirshfeld_moments_muB": [0.1], "moment_of_the_cell_muB": 1.0, "highest_filled_and_lowest_empty_level_on_the_mesh_from_the_vacuum_eV": [-4.35, -3.92]}}, "free_atom's_unpaired_electrons": {"r²SCAN+rVV10": 3.0, "PBEsol": 3.0, "rev-vdW-DF2": 3.0, "HSE06+D3(BJ)": 3.0}, "bulk_metal_cohesive_energy_eV": {"r²SCAN+rVV10": 7.58, "PBEsol": 8.38, "rev-vdW-DF2": 7.71}, "clean_slab_in_r²SCAN+rVV10": {"band_edges_from_the_vacuum_on_a_2x2_mesh_through_Gamma_eV": [-4.86, -3.55]}, "other_runs": "Those of the lone adatom, the clean slab and the other references are in this pair's record of two atoms, and each smaller cluster's in its own.", "notes_on_the_results": {"doubts": ["The lone adatom lies 1.8 Å below the slab's highest atom but H, and so in the surface or a hollow of it.", "An atom of the lowest cluster of 2 lies 2.0 Å below the slab's highest atom but H, and so in the surface or a hollow of it.", "An atom of the lowest cluster lies 1.3 Å below the slab's highest atom but H, and so in the surface or a hollow of it.", "On the learned potentials, bonds of the slab parted under 100% of the clusters of four that were let down on it. Such structures are many, so a lower one may well have been missed, for the lone adatom too."]}, "run_times": ["relaxations with a learned potential, and not DFT, 2 runs (87 atoms): 30 to 32 s each on one shared H100.", "search for a cluster's structures on the learned potential PET-MAD-S v1.6.0 (87 atoms): 1,537 s on 8 vCPUs (AMD EPYC).", "search for a cluster's structures on the learned potential PET-OMat-S v1.0.0 (87 atoms): 908 s on 8 vCPUs (Intel Xeon).", "r²SCAN+rVV10 points of a first look at a cluster, in the DFT code, 5 runs (87 atoms): 100 to 143 s each on 8 vCPUs (AMD EPYC, AMD EPYC 9755, Intel Xeon).", "r²SCAN+rVV10 points of a first look at a cluster (first steps chosen on PET-OMat-S v1.0.0, corrected to them), in the DFT code, 2 runs (87 atoms): 143 to 258 s each on 8 vCPUs (AMD EPYC 9755, Intel Xeon).", "r²SCAN+rVV10 points of a first look at a cluster (first steps chosen on PET-MAD-S v1.6.0, corrected to them), in the DFT code (87 atoms): 114 s on 8 vCPUs (AMD EPYC).", "r²SCAN+rVV10 points that relax a cluster (first steps chosen on PET-MAD-S v1.6.0, corrected to them), in the DFT code (87 atoms): 45 s on 8 vCPUs (AMD EPYC 9755).", "r²SCAN+rVV10 points that relax a cluster, with the search for lower states (first steps chosen on PET-MAD-S v1.6.0, corrected to them), in the DFT code (87 atoms): 733 s on 16 vCPUs (Intel Xeon).", "PBEsol points that relax a cluster, with the search for lower states (first steps chosen on PET-MAD-S v1.6.0, corrected to them), in the DFT code (87 atoms): 288 s on 16 vCPUs (Intel Xeon 6975P-C).", "rev-vdW-DF2 points that relax a cluster, with the search for lower states (first steps chosen on PET-MAD-S v1.6.0, corrected to them), in the DFT code (87 atoms): 319 s on 16 vCPUs (AMD EPYC 9755).", "r²SCAN+rVV10 single points of a cluster lifted off its slab, with the search for lower states, in the DFT code (3 atoms): 798 s on 8 vCPUs (AMD EPYC)."]}